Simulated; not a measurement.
{"formula": "Ca4MgPt", "space_group": "F-43m", "property": "orbital make-up of the electronic states", "method": {"name": "r²SCAN, with Löwdin's projections of the states", "program": "our DFT code", "known_error": "In our tests on 61 crystals, our DFT code and VASP agreed within 0.05 eV on a centre and 1 point on a share nine times in ten, but another choice of orbitals often changes a share by 10 to 60% of itself, and typically moves a centre by 0.1 eV, or by 0.3 for an early metal's d and 0.7 for a metal's p."}, "notes": ["Our DFT code projects the states on free atoms' orbitals, made orthogonal by Löwdin's method, and our own script averages over energy, so counts and shares are approximate.", "A shell's centre is the mean energy of the middle 80% of its filled states, over all its element's atoms, and its marks are the means around their 10% and 90% points. Its count includes its share of the bonds, so a formally empty shell has one too.", "Energies are from the Fermi level, and states are counted down to −12 eV. A shell may have gaps between its marks, so its centre is a mean and needn't be a level. Weight in a distant band can pull a mark far out, and the centre too.", "Densities of states are of both spins, and are converged to about 5%, except beside narrow peaks and in dips. Those at the Fermi level are averaged over about 0.1 eV, so beside a steep edge they take in its tail.", "The empty d shell of Ca is projected on for the shares, and not for the counts.", "The d shell of Ca is wide enough to take in part of the neighbours' states, so its weight at the Fermi level can be too high.", "These states are calculated without spin–orbit coupling, which would split Pt 5d."], "caution": "Some of these results are doubtful; see the notes after them.", "values": {"filled_shells": {"Pt 5d": {"electrons_per_atom": 9.6, "centre_eV": -3.1, "lower_mark_eV": -3.3, "upper_mark_eV": -2.8}}, "states_at_the_fermi_level_per_eV_per_atom": 0.7, "mean_states_per_eV_per_atom_in_ranges_from_the_fermi_level": {"−1.5 to 0 eV": 0.51, "−0.3 to 0 eV": 0.59, "0 to 0.3 eV": 0.92, "0 to 1.5 eV": 0.94}, "shares_at_the_fermi_level_percent": {"Ca 3d": 53, "Pt 5d": 2, "the rest": 45}, "states_at_the_fermi_level_per_eV_per_atom_of_its_element": {"Ca 3d": 0.55, "Pt 5d": 0.093}}, "structure": {"cell": {"a": 14.392}, "sites": [["Ca", "16e", 0.0928, 0.0928, 0.0928], ["Ca", "24f", 0.3037, 0, 0], ["Ca", "24g", 0.5583, 0.25, 0.25], ["Mg", "16e", 0.3273, 0.3273, 0.3273], ["Pt", "16e", 0.8887, 0.8887, 0.8887]], "relaxed_in": "r²SCAN", "starting_structure": "a guess, made by putting other elements into another crystal's structure, and relaxing or resizing it with learned potentials"}, "ground_state": {"method": "r²SCAN", "program": "our DFT code", "energy_above_hull_meV_per_atom": 9, "magnetic_order": "none"}, "notes_on_the_results": {"notes": ["Within 1.5 eV of the Fermi level the density of states, per eV and atom and averaged over about 0.1 eV, is highest (1.31) at +1.30 eV. Within 1.5 eV of the Fermi level it is lowest (0.24) at +1.10 eV.", "The rest of the states lies in shells that aren't named, such as most elements' outer s, or in no orbital, as between the atoms. At the Fermi level it is so large that the named shells are a poor description. Most metals' empty p shells aren't projected on, so their neighbours' counts and shares take in part of that weight."]}, "run_times": {"this_property": ["Our DFT code, r²SCAN single point with density of states, 2 runs (24 atoms, 5×5×5 k-mesh, 8×8×8 k-mesh for the density of states): 45 to 53 s each on 16 vCPUs (AMD EPYC).", "Of these, the runs added for the analysis of the shells (methods run: r²SCAN) used 12 vCPU-minutes.", "Of these, the runs added for the analysis of the Fermi level (methods run: r²SCAN) used 14 vCPU-minutes.", "A calculation may also rest on runs that weren't added for it."]}}